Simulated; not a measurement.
{"property": "energy of slip along a plane", "host": "Zn", "host_structure": "hcp", "slip": "slip by 1/3[1 -1 0 0] on (0 0 0 1)", "series": ["The slip by 1/3[1 -1 0 0] on (0 0 0 1) in hcp crystals", "Slip in hcp Zn"], "definition": "It's the generalised stacking-fault energy: the excess over the perfect crystal, for each unit of area, as the crystal above a plane slips on that below. Its highest value is the unstable fault energy, and isn't a dislocation's Peierls barrier. On the straight path the atoms and the cell relax only along the normal. No atom relaxes along the vector, and the plane keeps its smallest cell, so a lower route may exist.", "method": "r²SCAN, with plane waves and PAW, in a leaning periodic cell of 8 atoms with no vacuum, and one slip plane in its 20 Å. The learned potential PET-MAD mapped 77 shifts, up to 0.5 Å to either side of the straight path. It found no route over 4% lower, and r²SCAN's top fell by under 2% when it was shaken and freed sideways. The plane waves faded out smoothly about a cutoff of 360 eV, with Gaussian smearing of 0.2 eV, and energies are taken to zero width. It was relaxed on 33×33×5 k-points, and its energy is on 46×46×6. The DFT code's search for lower electronic states ran on each final structure, and included magnetic ones. PBEsol, RPBE and LDA repeated the highest points and the end as single points on r²SCAN's structures, at 300, 300 and 300 eV. The structures were scaled by 0.995 for PBEsol, 1.032 for RPBE and 0.981 for LDA, which brings the pure host to that functional's own volume. There is no spin–orbit coupling, and no vibration or temperature. Neighbours are listed out to 3.18 Å, or to 1.22 times the nearest one's distance if that is more.", "known_errors": "The energy of slip hasn't been checked against measurements. Cells half as long again moved six curves' tops by 0.3% on average. A search on a wider grid, with about four times the points, found no lower unbroken path for any of 20 curves drawn at random.", "geometry_r2SCAN": {"vector_in_the_printed_cells_ang": [0.0, 1.504, 0.0], "its_length_ang": 1.504, "gap_between_the_atomic_planes_ang": 2.465}, "straight_path": {"highest_energy_mJ_per_m2": {"r2SCAN": 160, "PBEsol": 165, "RPBE": 99.2, "LDA": 173}, "agreement": "The methods agree on the sign. They span 73.8, or 49% of their mean size.", "its_share_of_the_vector": 0.63, "steepest_slope_r2SCAN_GPa": 2.86, "curve_r2SCAN": {"share_of_the_vector": [0.1, 0.2, 0.3, 0.4, 0.5, 0.6, 0.63, 0.7, 0.8, 0.9, 1.0], "energy_mJ_per_m2": [13.0, 45.9, 87.8, 125, 150, 159, 160, 157, 147, 133, 125], "restoring_stress_GPa": [1.64, 2.56, 2.74, 2.04, 1.09, 0.21, -0.03, -0.5, -0.91, -0.81, 0.0], "expansion_along_the_normal_ang": [0.01, 0.05, 0.1, 0.15, 0.16, 0.18, 0.18, 0.18, 0.19, 0.19, 0.18], "shortest_distance_across_the_plane_ang": ["Zn–Zn 2.86", "Zn–Zn 2.86", "Zn–Zn 2.88", "Zn–Zn 2.91", "Zn–Zn 2.93", "Zn–Zn 2.93", "Zn–Zn 2.93", "Zn–Zn 2.94", "Zn–Zn 2.94", "Zn–Zn 2.95", "Zn–Zn 2.97"]}, "at_the_highest_point_r2SCAN": {"on_the_coarser_mesh_mJ_per_m2": 160, "nearest_inequivalent_atoms": [{"element": "Zn", "height_ang": -3.8, "neighbours_ang": "6 Zn at 2.604, 3 Zn at 2.879, 3 Zn at 2.909", "bader_charge_e": 0.0}, {"element": "Zn", "height_ang": -1.31, "neighbours_ang": "6 Zn at 2.604, 3 Zn at 2.909, 2 Zn at 2.934", "bader_charge_e": 0.0}], "cell_ang": [[2.604, 0.0, 0.0], [1.302, 2.255, 0.0], [0.0, 0.947, 19.897]], "atoms_ang": ["Zn 1.302 0.752 1.143", "Zn 2.604 1.504 3.604", "Zn 1.302 0.752 6.059", "Zn 2.604 1.504 8.548", "Zn 1.302 1.699 11.170", "Zn 2.604 2.451 13.660", "Zn 1.302 1.699 16.115", "Zn 2.604 2.451 18.576"]}}, "energy_at_the_straight_path's_end_mJ_per_m2": {"r2SCAN": 125, "PBEsol": 137, "RPBE": 87.5, "LDA": 140}, "perfect_crystal_r2SCAN": {"space_group": "P6_3/mmc (194)", "unstrained_cell_to_which_the_indices_refer": {"a_ang": 2.604, "b_ang": 2.604, "c_ang": 4.93, "alpha": 90.0, "beta": 90.0, "gamma": 120.0}, "bulk_modulus_at_fixed_shape_and_sites_GPa": 91, "atoms": [{"element": "Zn", "neighbours_ang": "6 Zn at 2.604, 6 Zn at 2.887", "bader_charge_e": 0.0}]}, "run_times": ["r²SCAN relaxation of the perfect crystal, in the DFT code (2 atoms): 13 s on 8 vCPUs (AMD EPYC).", "a search of paths of slip on the learned potential PET-MAD (6 atoms): 18 s on 16 vCPUs (AMD EPYC).", "r²SCAN single points of the perfect crystal, in the DFT code (8 atoms): 48 s on 8 vCPUs (AMD EPYC 9755).", "r²SCAN relaxations and single points along a slip, in the DFT code, 2 runs (8 atoms): 292 to 2,493 s each on 16 vCPUs (AMD EPYC 9755, Intel Xeon 6975P-C).", "r²SCAN relaxations and single points along a slip, in the DFT code, in which at least one calculation stopped for want of memory (8 atoms): 873 s on 16 vCPUs (AMD EPYC 9755).", "PBEsol search for the perfect crystal's volume, in the DFT code (2 atoms): 23 s on 8 vCPUs (Intel Xeon).", "PBEsol single points on r²SCAN's structures, in the DFT code (8 atoms): 141 s on 16 vCPUs (Intel Xeon 6975P-C).", "RPBE search for the perfect crystal's volume, in the DFT code (2 atoms): 33 s on 8 vCPUs (Intel Xeon).", "RPBE single points on r²SCAN's structures, in the DFT code (8 atoms): 141 s on 16 vCPUs (Intel Xeon 6975P-C).", "LDA search for the perfect crystal's volume, in the DFT code (2 atoms): 23 s on 8 vCPUs (Intel Xeon).", "LDA single points on r²SCAN's structures, in the DFT code (8 atoms): 148 s on 16 vCPUs (AMD EPYC 9755)."]}